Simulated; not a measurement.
{"series": "Pairs of Si on a site of Ga with a defect on a site of Ga in wurtzite GaN, at the charge 0", "what_changes": "the partner", "about": "These values are gathered from the members' own records, and the series may have further members that aren't given here. A pair of members is compared in the methods that have both. The methods disagree on it if two put it in opposite orders, each by more than any stated margin, and it's otherwise too close to tell if one is within that margin. Signs are counted likewise. A percentage is null where the mean size is within the margin. Agreement between methods doesn't show that they're right.", "quantities": [{"quantity": "the relaxation volume, in Å³", "methods_and_checks": ["Plane-wave PAW DFT, from supercells' stresses, with each method on its own lattice. Against measurements, and as a share of their mean size, HSE06 missed the volumes of 12 dopants in Si, Ge, GaAs and diamond by 20% on average, the pressure shifts of 16 levels in Si, Ge, GaAs and InP by 19%, and the traceless dipoles of 6 defects in Si and diamond by 26%, with every clear sign right. Most of those levels' shifts are largely the band's own. No other host was checked, and so no oxide or nitride."], "members": [{"member": "Be on a site of Ga", "HSE06": -12.5, "DD-r²SCAN": -11.9, "r²SCAN": -12.3}, {"member": "Ca on a site of Ga", "HSE06": 5.2, "DD-r²SCAN": 5.4, "r²SCAN": 5.4, "HSEsol": 5.2}, {"member": "Cd on a site of Ga", "HSE06": 2.7, "DD-r²SCAN": 2.9, "r²SCAN": 2.9, "HSEsol": 2.6}, {"member": "Fe on a site of Ga", "HSE06": -2.8, "DD-r²SCAN": -2.5, "r²SCAN": -2.8}, {"member": "Li on a site of Ga", "HSE06": -3.1, "DD-r²SCAN": -3.0, "r²SCAN": -3.7}, {"member": "Mg on a site of Ga", "HSE06": -2.8, "DD-r²SCAN": -2.6, "r²SCAN": -2.7}, {"member": "Mn on a site of Ga", "HSE06": -1.4, "DD-r²SCAN": -1.1, "r²SCAN": -1.6}, {"member": "Zn on a site of Ga", "HSE06": -3.9, "DD-r²SCAN": -3.7, "r²SCAN": -4.0}, {"member": "a vacancy of Ga", "HSE06": -2.5, "DD-r²SCAN": -2.5, "r²SCAN": -3.5}], "agreement": {"margin": 0.7, "all methods": {"on_each_member's_sign": {"agree": 9, "disagree": 0}, "on_each_pair's_order": {"agree": 28, "disagree": 0, "too_close_to_tell": 8}}, "DD-r²SCAN against HSE06": {"on_each_member's_sign": {"agree": 9, "disagree": 0}, "on_each_pair's_order": {"agree": 29, "disagree": 0, "too_close_to_tell": 7}, "mean_difference": 0.233, "mean_absolute_difference_as_percent_of_the_mean_size": 5.7, "mean_absolute_difference_in_changes_between_members_as_percent_of_their_mean_size": 3.4}, "r²SCAN against HSE06": {"on_each_member's_sign": {"agree": 9, "disagree": 0}, "on_each_pair's_order": {"agree": 28, "disagree": 0, "too_close_to_tell": 8}, "mean_difference": -0.133, "mean_absolute_difference_as_percent_of_the_mean_size": 7.0, "mean_absolute_difference_in_changes_between_members_as_percent_of_their_mean_size": 8.7}, "HSEsol against HSE06": {"on_each_member's_sign": {"agree": 2, "disagree": 0}, "on_each_pair's_order": {"agree": 1, "disagree": 0}, "mean_difference": -0.05, "mean_absolute_difference_as_percent_of_the_mean_size": 1.3, "mean_absolute_difference_in_changes_between_members_as_percent_of_their_mean_size": 4.0}}}]}